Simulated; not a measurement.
{"material": "Fm-3m Be₂C(111) on Pmn2₁ Cu₃PSe₄(110)", "family": "junctions of semiconductors and insulators", "design": {"substrate": "Cu3PSe4", "film": "Be2C", "fit": 1}, "method": "One abrupt interface between two stoichiometric slabs in vacuum, at 0 K, with the film strained to the substrate. Indices are on the axes of each space group's standard setting. Each crystal was relaxed beforehand in r²SCAN+rVV10 in VASP. The learned potential PET-MAD ranked its faces and endings, and with D3 chose the arrangement, and but for magnetic metals and some other magnets set the film's thinning and inner displacements and each slab's far face, which DFT holds as they are. r²SCAN+rVV10 in our DFT code (PAW, 480 eV, dipole correction) relaxed up to 6 Å on each side of the interface, and the same atoms of each slab alone, for up to three pairs of endings. The values are those of the pair with the highest work of separation less the cost of its two cuts, which is the potential's less what the bare slabs gain in DFT. Band edges are those of the unstrained bulk crystals in HSE06, plus any spin–orbit shift from r²SCAN in VASP, lined up by the atoms' potentials in each slab's middle, and followed to the interface along any field there.", "check_against_measurements": {"summary": "The valence offsets were compared with published measurements on 103 pairs, whatever face was measured, and the conduction offsets on 40, many of them derived from measured gaps. They were 0.91 and 0.93 eV off (root mean square). Half of the valence offsets were within 0.38 eV, but 19 missed by over 1 eV, and the worst by 3.9 eV. Sorted afterwards, those with a face that is said to be made neutral by a partly filled plane, or with a warning of a field, did no better than predicting no change, and those with a gap of over 6 eV were about 1.2 eV off. The work and the dipole are unchecked. About a fifth of the library was added after this comparison: most of its magnets, ordered alloys and semimetals, every crystal of over 24 atoms, and those with Pr, Nd or a noble gas.", "properties": {"valence offset": {"bar": "missed, with a mean error in a change of 0.92 eV, against a bar of 0.35 and 1.76 for predicting no change", "least_change_taken_as_resolved": "0.95 eV"}, "conduction offset": {"bar": "missed, with a mean error in a change of 0.70 eV, against a bar of 0.35 and 1.42 for predicting no change", "least_change_taken_as_resolved": "0.95 eV"}}}, "known_limit": "Our DFT code often warns that a k-mesh, which is shifted off Γ, lacks the crystal's symmetry. For 107 bulk crystals with that warning, the HSE06 gaps were within 0.1 eV of VASP's. Its effect on the slabs is untested.", "warnings": ["Nothing tests how far the two crystals would react in time, or whether this interface could be grown. Other faces, endings or oxygen contents can give very different values."], "caution": "Some of these results are doubtful; see the notes after them.", "substrate": {"formula": "Cu3PSe4", "space_group": "Pmn2_1", "lattice_lengths_A": [7.638, 6.639, 6.357], "face": "(110)", "cells_in_the_ending": 1, "outer_planes_before_relaxing": "CuSe, CuSe at 0.4 Å, CuSe at 1.2 Å, PSe at 1.7 Å", "on_the_relaxed_bare_face": "each element's outermost atom lies at a depth of 0.0 Å for Se, 0.8 Å for Cu and 1.6 Å for P", "hse06_gap_eV": 1.07, "r2scan_rvv10_gap_without_spin_orbit_coupling_eV": 0.37, "spin_orbit_coupling_included": true, "bare_ionisation_energy_eV": 5.17, "bare_electron_affinity_eV": 4.1}, "film": {"formula": "Be2C", "space_group": "Fm-3m", "lattice_lengths_A": [4.325, 4.325, 4.325], "face": "(111)", "cells_in_the_ending": 1, "outer_planes_before_relaxing": "Be, C at 0.6 Å, Be at 1.2 Å, Be at 2.5 Å", "on_the_relaxed_bare_face": "each element's outermost atom lies at a depth of 0.0 Å for Be and 0.5 Å for C", "note": "The lattice lengths are the unstrained crystal's, and the bare levels the strained film's.", "hse06_gap_eV": 1.91, "r2scan_rvv10_gap_without_spin_orbit_coupling_eV": 1.5, "spin_orbit_coupling_included": false, "bare_ionisation_energy_eV": 3.83, "bare_electron_affinity_eV": 1.92}, "fit": "8 cells of Be₂C(111) on 1 of Cu₃PSe₄(110), with [10-1] along [001], in 64.3 Å² and 272 atoms; the film is strained by +3.9% and −4.5% in the plane and +0.2% along its normal", "values": {"valence_offset_eV": 0.56, "conduction_offset_eV": 1.4, "work_of_separation_J_per_m2": 0.54, "shortest_distance_across_A": 2.07, "interface_dipole_eV": -0.77, "alignment": "staggered (type II), with the lower conduction edge in Cu₃PSe₄ and the higher valence edge in Be₂C"}, "standard_errors": {"valence_offset_eV": 0.2, "conduction_offset_eV": 0.2, "interface_dipole_eV": 0.2}, "definitions": {"valence_offset_eV": "The film's valence edge less the substrate's.", "conduction_offset_eV": "The film's conduction edge less the substrate's.", "work_of_separation_J_per_m2": "The energy to part the interface into two relaxed slabs, with the film still strained.", "shortest_distance_across_A": "The shortest distance between an atom of the substrate and one of the film.", "interface_dipole_eV": "How far joining raises the film's levels against the substrate's, from where a common vacuum level puts them.", "standard_errors": "Rough allowances for tied endings, a field in a slab, charge in r²SCAN's bands or a semimetal's gap on the k-mesh. They aren't statistical, and leave out the method's own error."}, "search": ["the learned potential PET-MAD, with D3's dispersion, relaxed 32 placings, and has a work of separation of 0.72 J/m² for this one", "Cu₃PSe₄ ends, before relaxing and in one cell of its face, in CuSe, CuSe at 0.4 Å, CuSe at 1.2 Å, PSe at 1.7 Å", "Be₂C ends, before relaxing and in one cell of its face, in Be, C at 0.6 Å, Be at 1.2 Å, Be at 2.5 Å"], "other_endings": [], "bonding": "shortest distance across 2.07 Å (C–Cu, the film's atom first); contacts within 1.17 times their covalent radii and 0.7 Å of both atoms' shortest: C–Cu 1.6 per nm² at 2.07 Å, Be–Se 1.6 per nm² at 2.27 Å, Be–Cu 6.2 per nm² at 2.37–2.63 Å", "structure": {"cell_A": [[6.357, 0.0, 0.0], [0.0, 10.12, 0.0], [0.0, 0.0, 57.6]], "symbols": "Cu Se Se Cu Cu Se P Se Se P Se Cu Cu Se Se Cu Cu Se Se Cu Cu Se P Se Se P Se Cu Cu Se Se Cu Cu Se Se Cu Cu Se P Se Se P Se Cu Cu Se Se Cu Cu Se Se Cu Cu Se P Se Se P Se Cu Cu Se Se Cu Cu Se Se Cu Cu Se P Se Se P Se Cu Cu Se Se Cu Be C Be Be C Be Be C Be Be C Be Be C Be Be C Be Be C Be Be C Be Be C Be Be C Be Be C Be Be C Be Be C Be Be C Be Be C Be Be C Be Be C Be Be C Be Be C Be Be C Be Be C Be Be C Be Be C Be Be C Be Be C Be Be C Be Be C Be Be C Be Be C Be Be C Be Be C Be Be C Be Be C Be Be C Be Be C Be Be C Be Be C Be Be C Be Be C Be Be C Be Be C Be Be C Be Be C Be Be C Be Be C Be Be C Be Be C Be Be C Be Be C Be Be C Be Be C Be Be C Be Be C Be Be C Be Be C Be Be C Be Be C Be Be C Be Be C Be Be C Be Be C Be Be C Be Be C Be Be C Be", "substrate_atoms": 80, "positions_from_the_learned_potential_A": [[0.3, 2.48, 7.39], [2.45, 2.02, 6.55], [5.59, 4.55, 7.06], [3.43, 3.85, 7.61], [0.41, 8.81, 8.7], [2.48, 8.78, 7.68], [3.22, 0.7, 8.18], [5.5, 0.53, 7.95], [2.25, 5.24, 9.03], [6.35, 5.1, 9.07], [5.47, 7.13, 9.57], [3.09, 7.41, 9.46], [0.09, 1.41, 9.98], [2.48, 1.42, 10.22], [5.63, 3.62, 10.61], [3.23, 3.7, 10.59], [0.02, 8.0, 11.62], [2.4, 7.93, 11.64], [5.63, 0.13, 11.96], [3.27, 0.0, 11.98], [0.09, 4.43, 12.7], [2.46, 4.43, 12.84], [3.2, 6.55, 13.23], [5.47, 6.52, 13.27], [2.29, 0.85, 13.97], [0.02, 0.82, 14.0], [5.63, 2.94, 14.4], [3.27, 2.94, 14.53], [0.09, 7.36, 15.26], [2.46, 7.23, 15.27], [5.58, 9.56, 15.59], [3.18, 9.52, 15.64], [0.0, 3.61, 16.61], [2.4, 3.57, 16.65], [5.63, 5.9, 16.97], [3.27, 5.77, 16.99], [0.09, 0.07, 17.71], [2.46, 0.08, 17.85], [3.2, 2.19, 18.24], [5.47, 2.16, 18.28], [2.29, 6.61, 18.98], [0.02, 6.58, 19.01], [5.63, 8.7, 19.41], [3.27, 8.7, 19.54], [0.09, 3.01, 20.27], [2.46, 2.88, 20.28], [5.58, 5.2, 20.6], [3.18, 5.16, 20.65], [0.0, 9.38, 21.62], [2.4, 9.34, 21.66], [5.63, 1.54, 21.98], [3.27, 1.41, 22.0], [0.09, 5.84, 22.73], [2.46, 5.84, 22.86], [3.2, 7.96, 23.25], [5.47, 7.93, 23.29], [2.29, 2.26, 23.99], [0.02, 2.23, 24.02], [5.63, 4.34, 24.42], [3.27, 4.35, 24.55], [0.09, 8.77, 25.28], [2.46, 8.64, 25.29], [5.58, 0.84, 25.6], [3.21, 0.76, 25.57], [0.0, 4.96, 26.69], [2.41, 5.02, 26.7], [5.64, 7.31, 26.93], [3.25, 7.28, 27.15], [0.05, 1.51, 27.7], [2.41, 1.42, 27.72], [3.16, 3.5, 28.17], [5.41, 3.54, 28.4], [2.27, 7.88, 29.29], [6.34, 8.13, 28.91], [5.71, 0.06, 29.48], [3.44, 9.88, 29.02], [0.15, 4.91, 30.02], [2.22, 3.87, 30.22], [5.29, 6.85, 30.39], [2.31, 6.13, 30.99], [3.87, 5.39, 51.05], [2.28, 4.52, 50.57], [5.46, 6.19, 49.95], [2.28, 4.5, 48.7], [2.28, 6.18, 48.06], [3.87, 5.33, 47.45], [2.28, 6.17, 46.21], [3.87, 5.32, 45.58], [2.29, 4.47, 44.96], [3.87, 5.33, 43.71], [2.29, 4.48, 43.08], [2.29, 6.16, 42.46], [2.28, 4.48, 41.21], [2.29, 6.16, 40.58], [3.87, 5.32, 39.95], [2.28, 6.17, 38.71], [3.87, 5.32, 38.08], [2.29, 4.47, 37.45], [3.87, 5.31, 36.22], [2.28, 4.47, 35.59], [2.29, 6.14, 34.96], [2.28, 4.43, 33.7], [2.29, 6.12, 33.03], [3.93, 5.23, 32.61], [2.28, 2.86, 51.05], [0.69, 1.99, 50.57], [3.87, 3.66, 49.95], [0.69, 1.97, 48.7], [0.69, 3.65, 48.06], [2.28, 2.8, 47.45], [0.69, 3.64, 46.21], [2.29, 2.79, 45.58], [0.7, 1.94, 44.96], [2.28, 2.8, 43.71], [0.7, 1.95, 43.08], [0.7, 3.63, 42.46], [0.69, 1.95, 41.21], [0.7, 3.63, 40.58], [2.29, 2.79, 39.95], [0.69, 3.64, 38.71], [2.29, 2.79, 38.08], [0.7, 1.94, 37.45], [2.29, 2.78, 36.21], [0.7, 1.93, 35.6], [0.7, 3.6, 34.97], [0.72, 1.93, 33.67], [0.69, 3.6, 33.1], [2.32, 2.73, 32.45], [0.69, 5.39, 51.05], [5.46, 4.52, 50.57], [2.28, 6.19, 49.95], [5.46, 4.5, 48.7], [5.46, 6.18, 48.06], [0.69, 5.33, 47.45], [5.46, 6.17, 46.21], [0.7, 5.32, 45.58], [5.46, 4.47, 44.96], [0.69, 5.33, 43.71], [5.46, 4.48, 43.08], [5.46, 6.16, 42.46], [5.46, 4.48, 41.21], [5.46, 6.16, 40.58], [0.7, 5.32, 39.95], [5.46, 6.17, 38.71], [0.7, 5.32, 38.08], [5.46, 4.47, 37.45], [0.7, 5.31, 36.22], [5.47, 4.46, 35.63], [5.46, 6.13, 35.0], [5.47, 4.45, 33.76], [5.46, 6.11, 33.19], [0.63, 5.25, 32.56], [5.46, 2.86, 51.05], [3.87, 1.99, 50.57], [0.69, 3.66, 49.95], [3.87, 1.97, 48.7], [3.87, 3.65, 48.06], [5.46, 2.8, 47.45], [3.87, 3.64, 46.21], [5.46, 2.79, 45.58], [3.87, 1.94, 44.96], [5.46, 2.8, 43.71], [3.87, 1.95, 43.08], [3.87, 3.63, 42.46], [3.87, 1.95, 41.21], [3.87, 3.63, 40.58], [5.46, 2.79, 39.95], [3.87, 3.64, 38.71], [5.46, 2.79, 38.08], [3.87, 1.94, 37.45], [5.46, 2.78, 36.22], [3.87, 1.93, 35.61], [3.88, 3.6, 34.97], [3.86, 1.92, 33.7], [3.89, 3.59, 33.13], [5.46, 2.74, 32.59], [3.87, 0.33, 51.05], [2.28, 9.58, 50.57], [5.46, 1.13, 49.95], [2.28, 9.56, 48.7], [2.28, 1.12, 48.06], [3.87, 0.27, 47.45], [2.28, 1.11, 46.21], [3.87, 0.26, 45.58], [2.29, 9.53, 44.96], [3.87, 0.27, 43.71], [2.29, 9.54, 43.08], [2.29, 1.1, 42.46], [2.28, 9.54, 41.21], [2.29, 1.1, 40.58], [3.87, 0.26, 39.95], [2.28, 1.11, 38.71], [3.87, 0.26, 38.08], [2.29, 9.53, 37.45], [3.88, 0.26, 36.21], [2.28, 9.53, 35.6], [2.29, 1.08, 34.96], [2.28, 9.53, 33.69], [2.29, 1.07, 33.06], [3.87, 0.2, 32.55], [2.28, 7.92, 51.05], [0.69, 7.05, 50.57], [3.87, 8.72, 49.95], [0.69, 7.03, 48.7], [0.69, 8.71, 48.06], [2.28, 7.86, 47.45], [0.69, 8.7, 46.21], [2.29, 7.85, 45.58], [0.7, 7.0, 44.96], [2.28, 7.86, 43.71], [0.7, 7.01, 43.08], [0.7, 8.69, 42.46], [0.69, 7.01, 41.21], [0.7, 8.69, 40.58], [2.29, 7.85, 39.95], [0.69, 8.7, 38.71], [2.29, 7.85, 38.08], [0.7, 7.0, 37.45], [2.28, 7.85, 36.21], [0.7, 6.99, 35.6], [0.7, 8.68, 34.95], [0.65, 6.99, 33.71], [0.7, 8.66, 33.09], [2.29, 7.85, 32.57], [0.69, 0.33, 51.05], [5.46, 9.58, 50.57], [2.28, 1.13, 49.95], [5.46, 9.56, 48.7], [5.46, 1.12, 48.06], [0.69, 0.27, 47.45], [5.46, 1.11, 46.21], [0.7, 0.26, 45.58], [5.46, 9.53, 44.96], [0.69, 0.27, 43.71], [5.46, 9.54, 43.08], [5.46, 1.1, 42.46], [5.46, 9.54, 41.21], [5.46, 1.1, 40.58], [0.7, 0.26, 39.95], [5.46, 1.11, 38.71], [0.7, 0.26, 38.08], [5.46, 9.53, 37.45], [0.7, 0.26, 36.21], [5.46, 9.52, 35.6], [5.47, 1.07, 34.94], [5.46, 9.49, 33.67], [5.46, 1.06, 33.08], [0.68, 0.19, 32.54], [5.46, 7.92, 51.05], [3.87, 7.05, 50.57], [0.69, 8.72, 49.95], [3.87, 7.03, 48.7], [3.87, 8.71, 48.06], [5.46, 7.86, 47.45], [3.87, 8.7, 46.21], [5.46, 7.85, 45.58], [3.87, 7.0, 44.96], [5.46, 7.86, 43.71], [3.87, 7.01, 43.08], [3.87, 8.69, 42.46], [3.87, 7.01, 41.21], [3.87, 8.69, 40.58], [5.46, 7.85, 39.95], [3.87, 8.7, 38.71], [5.46, 7.85, 38.08], [3.87, 7.0, 37.45], [5.46, 7.85, 36.21], [3.86, 7.0, 35.6], [3.87, 8.68, 34.96], [3.92, 7.01, 33.71], [3.87, 8.66, 33.1], [5.49, 7.76, 32.43]], "relaxed_positions_A": [[0.3, 2.48, 7.39], [2.45, 2.02, 6.55], [5.59, 4.55, 7.06], [3.43, 3.85, 7.61], [0.41, 8.81, 8.7], [2.48, 8.78, 7.68], [3.22, 0.7, 8.18], [5.5, 0.53, 7.95], [2.25, 5.24, 9.03], [6.35, 5.1, 9.07], [5.47, 7.13, 9.57], [3.09, 7.41, 9.46], [0.09, 1.41, 9.98], [2.48, 1.42, 10.22], [5.63, 3.62, 10.61], [3.23, 3.7, 10.59], [0.02, 8.0, 11.62], [2.4, 7.93, 11.64], [5.63, 0.13, 11.96], [3.27, 0.0, 11.98], [0.09, 4.43, 12.7], [2.46, 4.43, 12.84], [3.2, 6.55, 13.23], [5.47, 6.52, 13.27], [2.29, 0.85, 13.97], [0.02, 0.82, 14.0], [5.63, 2.94, 14.4], [3.27, 2.94, 14.53], [0.09, 7.36, 15.26], [2.46, 7.23, 15.27], [5.58, 9.56, 15.59], [3.18, 9.52, 15.64], [0.0, 3.61, 16.61], [2.4, 3.57, 16.65], [5.63, 5.9, 16.97], [3.27, 5.77, 16.99], [0.09, 0.07, 17.71], [2.46, 0.08, 17.85], [3.2, 2.19, 18.24], [5.47, 2.16, 18.28], [2.29, 6.61, 18.98], [0.02, 6.58, 19.01], [5.63, 8.7, 19.41], [3.27, 8.7, 19.54], [0.09, 3.01, 20.27], [2.46, 2.88, 20.28], [5.58, 5.2, 20.6], [3.18, 5.16, 20.65], [0.0, 9.38, 21.62], [2.4, 9.34, 21.66], [5.63, 1.54, 21.98], [3.27, 1.41, 22.0], [0.09, 5.84, 22.73], [2.46, 5.84, 22.86], [3.2, 7.96, 23.25], [5.47, 7.93, 23.29], [2.29, 2.26, 23.99], [0.02, 2.23, 24.02], [5.63, 4.34, 24.42], [3.27, 4.35, 24.55], [0.09, 8.77, 25.28], [2.46, 8.64, 25.29], [5.58, 0.83, 25.6], [3.22, 0.76, 25.57], [0.0, 4.96, 26.66], [2.4, 5.04, 26.66], [5.62, 7.29, 26.89], [3.25, 7.28, 27.15], [0.03, 1.53, 27.71], [2.39, 1.42, 27.69], [3.15, 3.52, 28.15], [5.42, 3.58, 28.38], [2.25, 7.89, 29.25], [6.31, 8.11, 28.88], [5.69, 0.05, 29.45], [3.42, 9.89, 28.99], [0.18, 4.9, 30.04], [2.25, 3.86, 30.2], [5.35, 6.84, 30.44], [2.31, 6.13, 30.98], [3.87, 5.39, 51.12], [2.29, 4.53, 50.64], [5.47, 6.2, 50.01], [2.29, 4.51, 48.76], [2.29, 6.19, 48.12], [3.88, 5.34, 47.51], [2.29, 6.18, 46.27], [3.88, 5.33, 45.65], [2.29, 4.48, 45.02], [3.88, 5.34, 43.77], [2.29, 4.49, 43.15], [2.29, 6.17, 42.52], [2.29, 4.49, 41.27], [2.29, 6.17, 40.64], [3.88, 5.32, 40.02], [2.29, 6.18, 38.77], [3.88, 5.33, 38.14], [2.29, 4.48, 37.52], [3.88, 5.32, 36.27], [2.29, 4.47, 35.63], [2.29, 6.15, 35.03], [2.29, 4.43, 33.73], [2.29, 6.12, 33.05], [3.93, 5.23, 32.66], [2.28, 2.86, 51.12], [0.7, 2.0, 50.64], [3.88, 3.67, 50.01], [0.7, 1.98, 48.76], [0.7, 3.66, 48.12], [2.29, 2.81, 47.51], [0.7, 3.65, 46.27], [2.29, 2.8, 45.65], [0.7, 1.95, 45.02], [2.29, 2.81, 43.77], [0.7, 1.96, 43.15], [0.7, 3.64, 42.52], [0.7, 1.96, 41.27], [0.7, 3.64, 40.64], [2.29, 2.79, 40.02], [0.7, 3.65, 38.77], [2.29, 2.8, 38.14], [0.7, 1.95, 37.52], [2.29, 2.78, 36.27], [0.7, 1.93, 35.65], [0.7, 3.6, 35.04], [0.71, 1.92, 33.72], [0.7, 3.59, 33.13], [2.32, 2.71, 32.56], [0.69, 5.39, 51.12], [5.47, 4.53, 50.64], [2.29, 6.2, 50.01], [5.47, 4.51, 48.76], [5.47, 6.19, 48.12], [0.7, 5.34, 47.51], [5.47, 6.18, 46.27], [0.7, 5.33, 45.65], [5.47, 4.48, 45.02], [0.7, 5.34, 43.77], [5.47, 4.49, 43.15], [5.47, 6.17, 42.52], [5.47, 4.49, 41.27], [5.47, 6.17, 40.64], [0.7, 5.32, 40.02], [5.47, 6.18, 38.77], [0.7, 5.33, 38.14], [5.47, 4.48, 37.52], [0.7, 5.32, 36.27], [5.47, 4.46, 35.67], [5.46, 6.13, 35.04], [5.47, 4.44, 33.8], [5.46, 6.11, 33.2], [0.64, 5.24, 32.61], [5.46, 2.86, 51.12], [3.88, 2.0, 50.64], [0.7, 3.67, 50.01], [3.88, 1.98, 48.76], [3.88, 3.66, 48.12], [5.47, 2.81, 47.51], [3.88, 3.65, 46.27], [5.47, 2.8, 45.65], [3.88, 1.95, 45.02], [5.47, 2.81, 43.77], [3.88, 1.96, 43.15], [3.88, 3.64, 42.52], [3.88, 1.96, 41.27], [3.88, 3.64, 40.64], [5.47, 2.79, 40.02], [3.88, 3.65, 38.77], [5.47, 2.8, 38.14], [3.88, 1.95, 37.52], [5.47, 2.78, 36.28], [3.88, 1.93, 35.65], [3.88, 3.6, 35.03], [3.88, 1.91, 33.75], [3.9, 3.58, 33.17], [5.46, 2.73, 32.64], [3.87, 0.33, 51.12], [2.29, 9.59, 50.64], [5.47, 1.14, 50.01], [2.29, 9.57, 48.76], [2.29, 1.13, 48.12], [3.88, 0.28, 47.51], [2.29, 1.12, 46.27], [3.88, 0.27, 45.65], [2.29, 9.54, 45.02], [3.88, 0.28, 43.77], [2.29, 9.55, 43.15], [2.29, 1.11, 42.52], [2.29, 9.55, 41.27], [2.29, 1.11, 40.64], [3.88, 0.26, 40.02], [2.29, 1.12, 38.77], [3.88, 0.27, 38.14], [2.29, 9.54, 37.52], [3.88, 0.26, 36.27], [2.29, 9.53, 35.65], [2.29, 1.08, 35.02], [2.29, 9.52, 33.75], [2.29, 1.06, 33.11], [3.88, 0.19, 32.61], [2.28, 7.92, 51.12], [0.7, 7.06, 50.64], [3.88, 8.73, 50.01], [0.7, 7.04, 48.76], [0.7, 8.72, 48.12], [2.29, 7.87, 47.51], [0.7, 8.71, 46.27], [2.29, 7.86, 45.65], [0.7, 7.01, 45.02], [2.29, 7.87, 43.77], [0.7, 7.02, 43.15], [0.7, 8.7, 42.52], [0.7, 7.02, 41.27], [0.7, 8.7, 40.64], [2.29, 7.85, 40.02], [0.7, 8.71, 38.77], [2.29, 7.86, 38.14], [0.7, 7.01, 37.52], [2.29, 7.86, 36.27], [0.71, 6.99, 35.64], [0.7, 8.68, 35.01], [0.67, 7.0, 33.74], [0.71, 8.66, 33.13], [2.29, 7.84, 32.62], [0.69, 0.33, 51.12], [5.47, 9.59, 50.64], [2.29, 1.14, 50.01], [5.47, 9.57, 48.76], [5.47, 1.13, 48.12], [0.7, 0.28, 47.51], [5.47, 1.12, 46.27], [0.7, 0.27, 45.65], [5.47, 9.54, 45.02], [0.7, 0.28, 43.77], [5.47, 9.55, 43.15], [5.47, 1.11, 42.52], [5.47, 9.55, 41.27], [5.47, 1.11, 40.64], [0.7, 0.26, 40.02], [5.47, 1.12, 38.77], [0.7, 0.27, 38.14], [5.47, 9.54, 37.52], [0.7, 0.26, 36.27], [5.47, 9.52, 35.65], [5.47, 1.08, 35.01], [5.47, 9.49, 33.72], [5.47, 1.06, 33.12], [0.7, 0.19, 32.6], [5.46, 7.92, 51.12], [3.88, 7.06, 50.64], [0.7, 8.73, 50.01], [3.88, 7.04, 48.76], [3.88, 8.72, 48.12], [5.47, 7.87, 47.51], [3.88, 8.71, 46.27], [5.47, 7.86, 45.65], [3.88, 7.01, 45.02], [5.47, 7.87, 43.77], [3.88, 7.02, 43.15], [3.88, 8.7, 42.52], [3.88, 7.02, 41.27], [3.88, 8.7, 40.64], [5.47, 7.85, 40.02], [3.88, 8.71, 38.77], [5.47, 7.86, 38.14], [3.88, 7.01, 37.52], [5.47, 7.86, 36.27], [3.87, 6.99, 35.64], [3.88, 8.68, 35.01], [3.92, 7.01, 33.74], [3.88, 8.66, 33.13], [5.49, 7.78, 32.51]], "largest_force_eV_per_A": 0.033}, "notes_on_the_results": {"warnings": ["In r²SCAN's narrower gaps the two crystals' bands overlap, so charge that passes between them may make the offsets too small."]}, "run_times": ["structure search with the learned potential PET-MAD and D3 (272 atoms): 991 s on 16 vCPUs (AMD EPYC).", "r²SCAN+rVV10 potentials and edges of a bulk crystal in our DFT code, 2 runs (3 to 16 atoms): 4 to 9 s each on 16 vCPUs (AMD EPYC).", "HSE06 band edges of a bulk crystal in our DFT code, 2 runs (3 to 16 atoms): 5 to 11 s each on 16 vCPUs (AMD EPYC).", "r²SCAN+rVV10 relaxation of a slab in our DFT code, 3 runs (80 to 272 atoms): 143 to 1,171 s each on 16 vCPUs (Intel Xeon).", "r²SCAN+rVV10 single point of a slab in our DFT code, 3 runs (80 to 272 atoms): 56 to 656 s each on 16 vCPUs (AMD EPYC, Intel Xeon)."]}